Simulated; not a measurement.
{"title": "Li dissolved in Ta₅N₆", "series": ["Guests in Ta₅N₆, between the sites", "Guests in Ta₅N₆, on the Ta site", "Li in conducting nitrides, between the sites", "Li in conducting nitrides, on a metal's site"], "method": "Plane-wave PAW DFT in our DFT code, in a neutral periodic cell of the ideal crystal, of fixed size, at 0 K, with no zero-point energy or spin–orbit coupling. The learned potential PET-MAD-S 1.6 proposed starting structures, and gives none of the values. r²SCAN relaxed them with quicker settings: a 2×2×1 k-mesh, a smearing of 0.2 eV, coarser grids, larger cores for a host's late metals, and plane waves that fade out around 390 eV. r²SCAN's energies are single points at those structures, on a 7×7×3 mesh (interpolated from a coarser one) with that cutoff at 510 eV and a search for lower electronic and magnetic states, and are extrapolated from a smearing of 0.1 eV to none. PBEsol, RPBE and optB86b-vdW gave single points on the coarse mesh, with spin only where r²SCAN has moments and with those structures stretched to each one's own lattice, and take r²SCAN's correction for the mesh. Tantalum has 13 valence electrons.", "definitions": "A solution energy is that of putting one guest atom in the crystal, and is positive where that costs energy. The guest comes from body-centred cubic Li. A removed host atom joins its own pure element (body-centred cubic Ta; N₂ gas), so energies for different sites aren't for one equilibrium. A relaxation volume is by how much the defect would swell the crystal at a fixed shape (which the bulk modulus also assumes), from the cell's pressure. The strain energy is roughly what that swelling would take off the solution energy, and hasn't been taken off.", "known_errors": "These solution energies haven't been checked against measurements. In tests, a final mesh 1.6 times as dense moved 9 solution energies by 0.03 eV on average (0.9% of their size, and 0.06 eV at most). Cells of twice the size moved 15 solution energies by 0.05 eV on average (1.4% of their size, and 0.19 eV at most). VASP in our DFT code's place moved 9 solution energies by 0.01 eV on average (0.3% of their size, and 0.03 eV at most).", "host": {"name": "Ta₅N₆", "structure": "Nb₅N₆ type, with ordered metal vacancies", "space_group": "P6_3/mcm (193)", "r²SCAN lattice constants, Å": [5.186, 5.186, 10.42], "r²SCAN bulk modulus, GPa": 306, "supercell": "176 sites, at least 10.37 Å from their images", "formation energy, eV per atom": {"r²SCAN": -1.3, "PBEsol": -1.31, "RPBE": -0.93, "optB86b-vdW": -1.3}, "r²SCAN mean Bader charges, e": {"Ta": 2.05, "N": -1.71}}, "sites": {"on the Ta site": {"solution energy, eV": {"against pure Ta": {"r²SCAN": -1.77, "PBEsol": -0.98, "RPBE": -1.62, "optB86b-vdW": -1.25}}, "agreement": "r²SCAN, PBEsol, RPBE and optB86b-vdW put it from -1.77 to -0.98 eV, a spread of 45% of r²SCAN's value.", "in r²SCAN": {"guest's nearest atoms' distances, Å": {"N": [2.15, 2.15, 2.15, 2.15, 2.15, 2.15]}, "guest's Bader charge, e": 0.89, "guest's Bader volume, Å³": 2.7, "guest's moment, μB": 0.0, "relaxation volume, Å³": -2.9, "those distances in the perfect crystal, Å": {"N": [2.13, 2.13, 2.13, 2.13, 2.13, 2.13]}, "guest's distance from the site, Å": 0.0, "largest move of a host atom, Å": 0.19, "strain energy of the fixed cell, eV": 0.0, "atoms around the guest (x y z from it, Å)": "N -0.81 -1.51 1.29; N -0.90 1.46 1.29; N -1.72 0.05 -1.29; N 0.91 1.46 -1.29; N 1.72 0.05 1.29; N 0.81 -1.52 -1.29; Ta -2.43 1.40 0.00; Ta 0.00 -2.80 0.00; Ta 2.43 1.40 0.00; Ta -1.74 -0.06 2.58; Ta 0.82 1.54 2.58; Ta 0.92 -1.48 2.58; Ta -0.82 1.54 -2.59; Ta -0.92 -1.48 -2.59; Ta 1.75 -0.06 -2.59", "each Wyckoff site's energy over the lowest, with the quicker settings, eV": [["4d", 0.0], ["6g", 2.13]]}}, "added, as an interstitial": {"solution energy, eV": {"r²SCAN": -1.02, "PBEsol": -1.1, "RPBE": -0.77, "optB86b-vdW": -1.13}, "agreement": "r²SCAN, PBEsol, RPBE and optB86b-vdW put it from -1.13 to -0.77 eV, a spread of 35% of r²SCAN's value.", "in r²SCAN": {"form": "The guest lies off the sites, 2.18 Å from the nearest.", "guest's nearest atoms' distances, Å": {"N": [2.15, 2.15, 2.15, 2.15, 2.16, 2.16]}, "guest's Bader charge, e": 0.89, "guest's Bader volume, Å³": 2.7, "guest's moment, μB": 0.0, "relaxation volume, Å³": 1.6, "atoms around the guest (x y z from it, Å)": "N -0.87 -1.52 -1.25; N 0.88 1.52 1.25; N -0.88 1.52 -1.25; N -1.76 0.00 1.25; N 0.88 -1.52 1.25; N 1.76 0.00 -1.25; Ta 0.00 3.05 0.00; Ta -2.64 -1.52 0.00; Ta 2.64 1.52 0.00; Ta 0.00 -3.05 0.00; Ta 2.66 -1.53 0.00; Ta -2.66 1.54 0.00; Ta -1.68 0.00 -2.62; Ta 0.85 -1.45 -2.62; Ta -0.85 1.45 2.62; Ta 1.68 0.00 2.62; Ta 0.85 1.46 -2.62; Ta -0.84 -1.46 2.62", "strain energy of the fixed cell, eV": 0.0}}}, "notes_on_the_results": {"doubts": ["In r²SCAN this ideal crystal would gain by forming vacancies at any chemical potentials, so a real one probably differs from it, and nothing is given for an equilibrium."]}, "run_times": ["r²SCAN relaxation of the perfect supercell, in our DFT code (176 atoms): 78 s on 16 vCPUs (AMD EPYC).", "r²SCAN single points at the full cutoff, on the fine mesh with a search for lower electronic states, and on the coarse mesh, in our DFT code, 5 runs (176 to 177 atoms): 726 to 1,499 s each on 32 vCPUs (AMD EPYC, Intel Xeon).", "single points in PBEsol, RPBE, optB86b-vdW, in our DFT code, 3 runs (176 to 177 atoms): 136 to 1,853 s each on 8 vCPUs (AMD EPYC, Intel Xeon).", "relaxations of a reference crystal or molecule in each functional, in our DFT code, 8 runs (1 to 22 atoms): 4 to 45 s each on 8 vCPUs (AMD EPYC).", "a search for single sites' forms with the learned potential PET-MAD-S 1.6, which only proposes structures (176 atoms): 154 s on 4 vCPUs (Intel Xeon).", "r²SCAN relaxations of one site, in our DFT code (176 atoms): 233 s on 8 vCPUs (Intel Xeon).", "a search for forms and paths with the learned potential PET-MAD-S 1.6, which only proposes structures (177 atoms): 4,446 s on 8 vCPUs (AMD EPYC).", "a stretch of the search for the lowest path, which is many r²SCAN relaxations and elastic bands, in our DFT code, 6 runs (177 atoms): 372 to 3,144 s each on 16 vCPUs (AMD EPYC, Intel Xeon).", "a search for forms and paths with the learned potential PET-OMat-S 1.0, which only proposes structures (177 atoms): 2,482 s on 8 vCPUs (Intel Xeon)."]}